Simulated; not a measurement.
{"formula": "BaAg10In2", "space_group": "Fmmm", "property": "Bader charges", "method": {"name": "r²SCAN, with Bader's analysis of the density", "program": "our DFT code", "known_error": "In our tests on over 100 crystals, our DFT code's and VASP's mean charges of an element differed by 0.01 e in the median, and by about 0.3 e at most, in perchlorates, where our DFT code's match a calculation with all the electrons."}, "notes": ["Sites are numbered by element in the order of the structure's list, and are given only where an element's atoms differ by 0.05 e or more.", "A Bader charge is not an oxidation state: in a salt it's usually smaller, and in an alloy it also counts how the atoms share the space.", "Our own script averages the atoms' charges, and gives any maximum of the density on a bond between two like atoms of a non-metal or metalloid to those atoms.", "Electrons between the atoms, as in an electride, count as an atom's unless the density has a maximum there."], "structure": {"cell": {"a": 5.642, "b": 13.339, "c": 14.27}, "sites": [["Ba", "4a", 0, 0, 0], ["Ag", "8e", 0.25, 0.25, 0], ["Ag", "16m", 0, 0.1133, 0.3892], ["Ag", "16m", 0, 0.1827, 0.1731], ["In", "8d", 0.25, 0, 0.25]], "relaxed_in": "r²SCAN", "starting_structure": "a guess, made by putting other elements into a known structure and scaling its cell"}, "values": {"mean_charges_e": {"Ba": 1.29, "Ag": -0.17, "In": 0.19}, "charges_of_unlike_sites_e": {"Ag1": -0.13, "Ag2": -0.23, "Ag3": -0.12}, "mean_basin_volumes_Å3": {"Ba": 25.9, "Ag": 20.2, "In": 20.2}}, "ground_state": {"method": "r²SCAN", "program": "our DFT code", "energy_above_hull_meV_per_atom": 72, "magnetic_order": "none"}, "run_times": {"this_property": ["Our DFT code, r²SCAN single point with Bader charges (13 atoms, 320 k-points): 10 s on 16 vCPUs (AMD EPYC)."]}}